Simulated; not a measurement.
{"series": "Single impacts of an atom at 25 eV on a rearranged form of amorphous SiO₂ with F, along the normal, aimed at point 1 of an evenly scattered sequence", "what_changes": "the projectile", "about": "These values are gathered from the members' own records, and the series may have further members that aren't given here. A pair of members is compared in the methods that have both. The methods disagree on it if two put it in opposite orders, each by more than any stated margin, and it's otherwise too close to tell if one is within that margin. Signs are counted likewise. A percentage is null where the mean size is within the margin. Agreement between methods doesn't show that they're right.", "quantities": [{"quantity": "the share of its energy that the projectile takes away, in %", "methods_and_checks": ["Each value is from one trajectory of a neutral atom into a slab at rest, by Born–Oppenheimer dynamics in VASP in the functional that is named. It hasn't been checked against measurements. The periodic cells are small, which can change what leaves and the damage. Such cells were tested against much larger ones with Ar, on a learned potential. Where either cell lost an atom off its top, both lost as many in about 70%. The counts of broken bonds differed by 28% of their mean. Bonds are judged by distance."], "members": [{"member": "H", "note": "In r²SCAN: The H is reflected, and keeps 10.77 eV (43.1% of its energy). Nothing else leaves within 69 fs. No bond is left broken or new. Its own record lists a doubt.", "r²SCAN": 43.1}, {"member": "O", "note": "In r²SCAN: The O stays, and once relaxed lies 1.2 Å beneath the host's top, bonded to 1 Si and 1 O (1.45 to 1.68 Å). Nothing leaves within 227 fs. Once relaxed, atoms of the slab that have moved by over 1 Å: 1 Si and 1 F (the deepest began 2.3 Å beneath the host's top). The furthest move is 1.79 Å. Bonds between its remaining atoms that are broken: 1 Si–F and 1 Si–O. New ones: 1 Si–O and 1 Si–F (1.72 to 1.84 Å). Its own record lists a doubt.", "r²SCAN": 0.0}, {"member": "F", "note": "In r²SCAN: The F hasn't left by the end, when it's 1.3 Å beneath the host's top, with 0.2 eV of kinetic energy. Knocked out through the back: O. The impact reaches the slab's back, so the slab wasn't relaxed. Its own record lists a doubt.", "r²SCAN": 0.0}, {"member": "Cl", "note": "In r²SCAN: The Cl hasn't left by the end, when it's 0.9 Å beneath the host's top, with 0.1 eV of kinetic energy. Nothing leaves within 246 fs. The impact reaches the slab's back, so the slab wasn't relaxed. Its own record lists a doubt.", "r²SCAN": 0.0}, {"member": "Ar", "note": "In r²SCAN: The Ar is reflected, and keeps 0.60 eV (2.4% of its energy). Nothing else leaves within 569 fs. Once relaxed, atoms of the slab that have moved by over 1 Å: 1 Si and 1 F (the deepest began 2.3 Å beneath the host's top). The furthest move is 3.39 Å. Bonds between its remaining atoms that are broken: 1 Si–F. New ones: 1 Si–O and 1 Si–F (1.66 to 1.80 Å). Its own record lists a doubt.", "r²SCAN": 2.4}, {"member": "Kr", "note": "In r²SCAN: The Kr is reflected, and keeps 1.78 eV (7.1% of its energy). Nothing else leaves within 491 fs. Once relaxed, atoms of the slab that have moved by over 1 Å: 1 Si and 1 F (the deepest began 2.3 Å beneath the host's top). The furthest move is 5.33 Å. Bonds between its remaining atoms that are broken: 1 Si–F. New ones: 1 Si–F and 1 Si–O (1.69 to 1.79 Å). Its own record lists a doubt.", "r²SCAN": 7.1}, {"member": "Xe", "note": "In r²SCAN: The Xe is reflected, and keeps 1.84 eV (7.3% of its energy). Nothing else leaves within 669 fs. Once relaxed, atoms of the slab that have moved by over 1 Å: 1 Si and 1 F (the deepest began 2.3 Å beneath the host's top). The furthest move is 5.23 Å. Bonds between its remaining atoms that are broken: 1 Si–F. New ones: 1 Si–F and 1 Si–O (1.67 to 1.79 Å). Its own record lists a doubt.", "r²SCAN": 7.3}]}, {"quantity": "the projectile's greatest depth beneath the host's highest atom, in Å", "methods_and_checks": ["Each value is from one trajectory of a neutral atom into a slab at rest, by Born–Oppenheimer dynamics in VASP in the functional that is named. It hasn't been checked against measurements."], "members": [{"member": "H", "note": "Its own record lists a doubt.", "r²SCAN": 3.42}, {"member": "O", "note": "Its own record lists a doubt.", "r²SCAN": 1.5}, {"member": "F", "note": "Its own record lists a doubt.", "r²SCAN": 1.88}, {"member": "Cl", "note": "Its own record lists a doubt.", "r²SCAN": 1.89}, {"member": "Ar", "note": "Its own record lists a doubt.", "r²SCAN": 1.29}, {"member": "Kr", "note": "Its own record lists a doubt.", "r²SCAN": 2.38}, {"member": "Xe", "note": "Its own record lists a doubt.", "r²SCAN": 2.71}]}, {"quantity": "the greatest kinetic energy of any of the slab's atoms, in eV", "methods_and_checks": ["Each value is from one trajectory of a neutral atom into a slab at rest, by Born–Oppenheimer dynamics in VASP in the functional that is named. It hasn't been checked against measurements."], "members": [{"member": "H", "note": "Its own record lists a doubt.", "r²SCAN": 3.53}, {"member": "O", "note": "Its own record lists a doubt.", "r²SCAN": 13.69}, {"member": "F", "note": "Its own record lists a doubt.", "r²SCAN": 17.11}, {"member": "Cl", "note": "Its own record lists a doubt.", "r²SCAN": 15.01}, {"member": "Ar", "note": "Its own record lists a doubt.", "r²SCAN": 14.96}, {"member": "Kr", "note": "Its own record lists a doubt.", "r²SCAN": 10.08}, {"member": "Xe", "note": "Its own record lists a doubt.", "r²SCAN": 6.93}]}, {"quantity": "the potential energy at the step with the greatest force on the projectile, in eV", "methods_and_checks": ["Single points in VASP on structures from one r²SCAN trajectory for each member, counted from the slab at rest and the projectile far away. All the methods share those structures, and what an impact leaves is partly chance, so their agreement doesn't make a jump between members a trend. No such energy has been checked against a measurement."], "members": [{"member": "H", "note": "Its own record lists a doubt.", "r²SCAN": 20.24, "r²SCAN+rVV10": 20.16, "PBEsol": 19.75, "RPBE": 20.12}, {"member": "O", "note": "Its own record lists a doubt.", "r²SCAN": 9.38, "r²SCAN+rVV10": 9.31, "PBEsol": 8.36, "RPBE": 9.54}, {"member": "F", "note": "Its own record lists a doubt.", "r²SCAN": 10.37, "r²SCAN+rVV10": 10.28, "PBEsol": 9.43, "RPBE": 10.48}, {"member": "Cl", "note": "Its own record lists a doubt.", "r²SCAN": 8.63, "r²SCAN+rVV10": 8.49, "PBEsol": 7.92, "RPBE": 8.92}, {"member": "Ar", "note": "Its own record lists a doubt.", "r²SCAN": 8.56, "r²SCAN+rVV10": 8.44, "PBEsol": 8.06, "RPBE": 8.86}, {"member": "Kr", "note": "Its own record lists a doubt.", "r²SCAN": 5.81, "r²SCAN+rVV10": 5.67, "PBEsol": 5.41, "RPBE": 6.17}, {"member": "Xe", "note": "Its own record lists a doubt.", "r²SCAN": 4.48, "r²SCAN+rVV10": 4.3, "PBEsol": 4.08, "RPBE": 4.83, "HSE06": 4.46}], "agreement": {"margin": 0.2, "all methods": {"on_each_member's_sign": {"agree": 7, "disagree": 0}, "on_each_pair's_order": {"agree": 20, "disagree": 0, "too_close_to_tell": 1}}, "r²SCAN+rVV10 against r²SCAN": {"on_each_member's_sign": {"agree": 7, "disagree": 0}, "on_each_pair's_order": {"agree": 20, "disagree": 0, "too_close_to_tell": 1}, "mean_difference": -0.117, "mean_absolute_difference_as_percent_of_the_mean_size": 1.2, "mean_absolute_difference_in_changes_between_members_as_percent_of_their_mean_size": 0.9}, "PBEsol against r²SCAN": {"on_each_member's_sign": {"agree": 7, "disagree": 0}, "on_each_pair's_order": {"agree": 20, "disagree": 0, "too_close_to_tell": 1}, "mean_difference": -0.637, "mean_absolute_difference_as_percent_of_the_mean_size": 6.6, "mean_absolute_difference_in_changes_between_members_as_percent_of_their_mean_size": 5.5}, "RPBE against r²SCAN": {"on_each_member's_sign": {"agree": 7, "disagree": 0}, "on_each_pair's_order": {"agree": 20, "disagree": 0, "too_close_to_tell": 1}, "mean_difference": 0.207, "mean_absolute_difference_as_percent_of_the_mean_size": 2.5, "mean_absolute_difference_in_changes_between_members_as_percent_of_their_mean_size": 3.6}}}, {"quantity": "the lasting energy of the relaxed slab and of all that left it, in eV", "methods_and_checks": ["Single points in VASP on structures from one r²SCAN trajectory for each member, counted from the slab at rest and the projectile far away. All the methods share those structures, and what an impact leaves is partly chance, so their agreement doesn't make a jump between members a trend. No such energy has been checked against a measurement. The periodic cells are small, which can change what leaves and the damage. Such cells were tested against much larger ones with Ar, on a learned potential. Where either cell lost an atom off its top, both lost as many in about 70%. The counts of broken bonds differed by 28% of their mean. Bonds are judged by distance."], "members": [{"member": "H", "note": "No bond is left broken or new. Its own record lists a doubt."}, {"member": "O", "note": "Its own record lists a doubt.", "r²SCAN": 2.85, "r²SCAN+rVV10": 2.77, "PBEsol": 1.69, "RPBE": 2.65}, {"member": "F", "note": "The impact reaches the slab's back, so the slab wasn't relaxed. Its own record lists a doubt."}, {"member": "Cl", "note": "The impact reaches the slab's back, so the slab wasn't relaxed. Its own record lists a doubt."}, {"member": "Ar", "note": "Its own record lists a doubt.", "r²SCAN": 3.64, "r²SCAN+rVV10": 3.62, "PBEsol": 3.3, "RPBE": 3.48}, {"member": "Kr", "note": "Its own record lists a doubt.", "r²SCAN": 3.9, "r²SCAN+rVV10": 3.92, "PBEsol": 3.56, "RPBE": 3.7}, {"member": "Xe", "note": "Its own record lists a doubt.", "r²SCAN": 3.92, "r²SCAN+rVV10": 3.93, "PBEsol": 3.56, "RPBE": 3.71}], "agreement": {"margin": 0.3, "all methods": {"on_each_member's_sign": {"agree": 4, "disagree": 0}, "on_each_pair's_order": {"agree": 3, "disagree": 0, "too_close_to_tell": 3}}, "r²SCAN+rVV10 against r²SCAN": {"on_each_member's_sign": {"agree": 4, "disagree": 0}, "on_each_pair's_order": {"agree": 3, "disagree": 0, "too_close_to_tell": 3}, "mean_difference": -0.0175, "mean_absolute_difference_as_percent_of_the_mean_size": 0.9, "mean_absolute_difference_in_changes_between_members_as_percent_of_their_mean_size": 9.5}, "PBEsol against r²SCAN": {"on_each_member's_sign": {"agree": 4, "disagree": 0}, "on_each_pair's_order": {"agree": 3, "disagree": 0, "too_close_to_tell": 3}, "mean_difference": -0.55, "mean_absolute_difference_as_percent_of_the_mean_size": 15.4, "mean_absolute_difference_in_changes_between_members_as_percent_of_their_mean_size": 71.5}, "RPBE against r²SCAN": {"on_each_member's_sign": {"agree": 4, "disagree": 0}, "on_each_pair's_order": {"agree": 3, "disagree": 0, "too_close_to_tell": 3}, "mean_difference": -0.193, "mean_absolute_difference_as_percent_of_the_mean_size": 5.4, "mean_absolute_difference_in_changes_between_members_as_percent_of_their_mean_size": 4.3}}}]}